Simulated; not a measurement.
{"formula": "Sr2Ni4Ga3Si", "space_group": "P-4m2", "property": "plasma frequency and Fermi velocity", "method": {"name": "r²SCAN", "program": "The DFT code and BoltzTraP2 26.3.1", "known_error": "In our tests on 28 metals, its plasma frequencies missed the measured ones by 13% in the median and were mostly too high, most of all in the magnets Fe and FeSn, at 1.7 and 2.6 times the measured."}, "notes": ["BoltzTraP2 interpolated the bands from 300 irreducible k-points. The sums over the Fermi surface are at 300 K, without spin–orbit coupling. The plasma frequency is Drude's, unscreened. All electrons are taken to have one mean free path λ, which isn't calculated. Correlations that make electrons heavier are left out."], "values": {"plasma_frequency_eV": 4.11, "rms_fermi_velocity_1e5_m_per_s": 4.36, "resistivity_times_mean_free_path_1e-16_ohm_m2": 13.4, "lowest_plasma_frequency_eV": 2.73, "highest_plasma_frequency_eV": 4.65, "resistivity_times_mean_free_path_along_best_axis_1e-16_ohm_m2": 10.5, "resistivity_times_mean_free_path_along_worst_axis_1e-16_ohm_m2": 30.3}, "structure": {"cell": {"a": 4.212, "c": 9.738}, "sites": [["Sr", "2g", 0, 0.5, 0.2471], ["Ni", "1a", 0, 0, 0], ["Ni", "1b", 0.5, 0.5, 0], ["Ni", "2g", 0, 0.5, 0.6176], ["Ga", "1c", 0.5, 0.5, 0.5], ["Ga", "2g", 0, 0.5, 0.8817], ["Si", "1d", 0, 0, 0.5]], "relaxed_in": "r²SCAN", "starting_structure": "a guess, made by putting other elements into a known structure and scaling its cell"}, "ground_state": {"method": "r²SCAN", "program": "dft", "energy_above_hull_meV_per_atom": 104, "magnetic_order": "none"}, "notes_on_the_results": {"notes": ["The plasma frequency is 4.65 eV in the ab plane and 2.73 along c, with a root mean square of 4.11. On their own k-mesh, these sums have 0.59 states per eV and atom at the Fermi level.", "The resistivity times λ is 10.5 × 10⁻¹⁶ Ω m² in the ab plane and 30.3 along c, with a harmonic mean of 13.4."]}, "run_times": {"this_property": ["r²SCAN single point with band energies (10 atoms, 256 k-points, bands at 56 k-points): 26 s on 4 vCPUs (Intel Xeon).", "r²SCAN single point with band energies, 4 runs (10 atoms, 256 k-points): from 19 s (bands at 126 k-points) to 50 s (bands at 320 k-points) on 16 vCPUs (Intel Xeon), summing to 2.4 min.", "BoltzTraP2, band interpolation and Boltzmann transport, 3 runs (10 atoms, 10 bands): from 4 s (56 irreducible k-points) to 5 s (300 irreducible k-points) on 4 vCPUs (AMD EPYC), summing to 13 s.", "Together these used 40 vCPU-minutes."]}}